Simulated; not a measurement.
{"material": "Cmc2₁ MoP₂(010) on P6₃mc ZnO(10-10)", "family": "metals on semiconductors and insulators", "design": {"substrate": "ZnO", "film": "MoP2", "fit": 1}, "method": "One abrupt interface between two stoichiometric slabs in vacuum, at 0 K, with the film strained to the substrate. Indices are on the axes of each space group's standard setting. Each crystal was relaxed beforehand in r²SCAN+rVV10 in VASP. The learned potential PET-MAD ranked its faces and endings, and with D3 chose the arrangement, and but for magnetic metals and some other magnets set the film's thinning and inner displacements and each slab's far face, which DFT holds as they are. r²SCAN+rVV10 in our DFT code (PAW, 480 eV, dipole correction) relaxed up to 6 Å on each side of the interface, and the same atoms of each slab alone, for up to three pairs of endings. The values are those of the pair with the highest work of separation less the cost of its two cuts, which is the potential's less what the bare slabs gain in DFT. Band edges are those of the unstrained bulk crystals in HSE06, plus any spin–orbit shift from r²SCAN in VASP, lined up by the atoms' potentials in each slab's middle, and followed to the interface along any field there.", "check_against_measurements": {"summary": "The barriers were compared with published measurements on 249 pairs, whatever face was measured and with a pair's two barriers related by its measured gap, and were 0.45 eV off for electrons and 0.53 for holes (root mean square), with the largest misses on wide gaps. Their differences between two substrates under one metal beat predicting none, though for electrons only narrowly without the gaps of over 5 eV, but those between two metals on one substrate didn't: they were 0.44 eV off against 0.38, though 70% of those measured at 0.2 eV or more had the right sign. The works were compared with those of 62 pairs, mostly from liquid drops on ceramics or glass and then raised by 28% (the median by which the solid metals' calculated surface energies exceed their liquids' measured surface tensions), and were 0.76 J/m² too high on average, most of all on nitrides, SiC and diamond, and their differences were worse than predicting none (1.04 against 0.54 J/m²). The dipole is unchecked. Where two metals' barriers were calculated to differ by 0.65 eV or more, the measured difference was typically a third of that, so a ranking of metals is the calculation's, and may not hold in real contacts. The 25 electron barriers that were calculated at 0.6 eV or less, with 1.5 eV or more for holes, were 0.5 eV too low on average. About a fifth of the library was added after this comparison: most of its magnets, ordered alloys and semimetals, every crystal of over 24 atoms, and those with Pr, Nd or a noble gas. Eleven electron barriers with those metals, seven of them Cr's, were then 0.77 eV off, or 0.43 without Cr on BN, which was 2.2 eV too low. Three more were stopped unfinished.", "properties": {"electron barrier": {"bar": "missed, with an error in a change of substrate of 0.63 eV, against a bar of 0.40 and 1.31 for predicting no change", "least_change_taken_as_resolved": "0.65 eV"}, "hole barrier": {"bar": "missed, with an error in a change of substrate of 0.80 eV, against a bar of 0.40 and 1.71 for predicting no change", "least_change_taken_as_resolved": "0.8 eV"}}, "failed": {"a barrier's change between two metals on one substrate": "an error of 0.44 eV, against a bar of 0.40 and 0.38 for predicting no change", "work of separation": "an error in a change of 1.04 J/m², against a bar of 0.45 and 0.54 for predicting no change"}}, "known_limit": "Against measurements of liquid metals on crystals with a gap, this method's works of separation did worse than predicting no change. They are those of ideal, clean faces, and can be many times the measured ones, above all on diamond, SiC and nitrides.", "warnings": ["Nothing tests how far the two crystals would react in time, or whether this interface could be grown. Other faces, endings or oxygen contents can give very different values."], "caution": "Some of these results are doubtful; see the notes after them.", "substrate": {"formula": "ZnO", "space_group": "P6_3mc", "lattice_lengths_A": [3.232, 3.232, 5.202], "face": "(10-10)", "cells_in_the_ending": 1, "outer_planes_before_relaxing": "ZnO, ZnO at 0.9 Å, ZnO at 2.8 Å", "on_the_relaxed_bare_face": "each element's outermost atom lies at a depth of 0.0 Å for O and 0.3 Å for Zn", "hse06_gap_eV": 2.52, "r2scan_rvv10_gap_without_spin_orbit_coupling_eV": 1.19, "spin_orbit_coupling_included": true, "bare_ionisation_energy_eV": 7.07, "bare_electron_affinity_eV": 4.55}, "film": {"formula": "MoP2", "space_group": "Cmc2_1", "lattice_lengths_A": [3.156, 11.183, 4.99], "face": "(010)", "cells_in_the_ending": 1, "outer_planes_before_relaxing": "P, MoP at 1.3 Å", "on_the_relaxed_bare_face": "each element's outermost atom lies at a depth of 0.0 Å for P and 1.2 Å for Mo", "note": "The lattice lengths are the unstrained crystal's, and the bare levels the strained film's.", "bare_work_function_eV": 4.89}, "fit": "1 cell of MoP₂(010) on 1 of ZnO(10-10), with [100] along [1-210], in 16.8 Å² and 50 atoms; the film is strained by +4.2% and +2.4% in the plane and −1.4% along its normal", "values": {"electron_barrier_eV": -0.23, "hole_barrier_eV": 2.75, "work_of_separation_J_per_m2": 1.46, "shortest_distance_across_A": 1.67, "interface_dipole_eV": 0.57}, "standard_errors": {"electron_barrier_eV": 0.23, "hole_barrier_eV": 0.23, "interface_dipole_eV": 0.23}, "definitions": {"electron_barrier_eV": "The substrate's conduction edge less the Fermi level.", "hole_barrier_eV": "The Fermi level less the substrate's valence edge.", "work_of_separation_J_per_m2": "The energy to part the interface into two relaxed slabs, with the film still strained.", "shortest_distance_across_A": "The shortest distance between an atom of the substrate and one of the film.", "interface_dipole_eV": "How far joining raises the film's levels against the substrate's, from where a common vacuum level puts them.", "standard_errors": "Rough allowances for tied endings, a field in a slab, charge in r²SCAN's bands or a semimetal's gap on the k-mesh. They aren't statistical, and leave out the method's own error."}, "search": ["the learned potential PET-MAD, with D3's dispersion, relaxed 32 placings, and has a work of separation of 1.66 J/m² for this one", "ZnO ends, before relaxing and in one cell of its face, in ZnO, ZnO at 0.9 Å, ZnO at 2.8 Å", "MoP₂ ends, before relaxing and in one cell of its face, in P, MoP at 1.3 Å"], "other_endings": [], "bonding": "shortest distance across 1.67 Å (P–O, the film's atom first); contacts within 1.17 times their covalent radii and 0.7 Å of both atoms' shortest: P–O 5.9 per nm² at 1.67 Å, Mo–Zn 5.9 per nm² at 2.78 Å", "structure": {"cell_A": [[3.232, 0.0, 0.0], [0.0, 5.202, 0.0], [0.0, 0.0, 50.4]], "symbols": "Zn O Zn O Zn O Zn O Zn O Zn O Zn O Zn O Zn O Zn O Zn O Zn O Zn O Zn O Zn O Zn O P Mo P P Mo P P Mo P P Mo P P Mo P P Mo P", "substrate_atoms": 32, "positions_from_the_learned_potential_A": [[1.61, 5.03, 6.93], [1.61, 3.22, 6.61], [3.23, 2.61, 7.41], [3.23, 0.64, 7.54], [3.23, 5.19, 9.44], [3.23, 3.23, 9.37], [1.62, 2.62, 10.28], [1.61, 0.64, 10.32], [1.62, 0.0, 12.17], [1.62, 3.23, 12.17], [3.23, 2.6, 13.1], [3.23, 0.63, 13.1], [3.23, 0.0, 14.97], [3.23, 3.23, 14.97], [1.62, 2.6, 15.9], [1.62, 0.63, 15.9], [1.62, 0.0, 17.77], [1.62, 3.23, 17.77], [3.23, 2.6, 18.7], [3.23, 0.63, 18.7], [3.23, 0.0, 20.57], [3.23, 3.23, 20.57], [1.62, 2.6, 21.5], [1.62, 0.63, 21.5], [1.62, 5.17, 23.32], [1.61, 3.2, 23.4], [3.22, 2.57, 24.29], [0.01, 0.59, 24.29], [0.04, 5.09, 26.06], [3.19, 3.14, 26.19], [1.57, 2.75, 27.33], [1.67, 0.58, 27.1], [1.76, 2.58, 43.79], [0.15, 1.15, 42.55], [1.76, 4.37, 42.49], [1.76, 1.78, 40.87], [0.15, 3.74, 40.63], [1.76, 0.1, 39.48], [0.15, 2.72, 38.33], [1.76, 1.14, 37.19], [0.14, 4.4, 36.91], [0.14, 1.8, 35.4], [1.76, 3.75, 35.12], [0.14, 0.11, 33.98], [1.76, 2.71, 32.84], [0.15, 1.14, 31.69], [1.76, 4.41, 31.46], [1.77, 1.82, 29.89], [0.17, 3.73, 29.71], [1.74, 5.2, 28.68]], "relaxed_positions_A": [[1.61, 5.03, 6.93], [1.61, 3.22, 6.61], [3.23, 2.61, 7.41], [3.23, 0.64, 7.54], [3.23, 5.19, 9.44], [3.23, 3.23, 9.37], [1.62, 2.62, 10.28], [1.61, 0.64, 10.32], [1.62, 0.0, 12.17], [1.62, 3.23, 12.17], [3.23, 2.6, 13.1], [3.23, 0.63, 13.1], [3.23, 0.0, 14.97], [3.23, 3.23, 14.97], [1.62, 2.6, 15.9], [1.62, 0.63, 15.9], [1.62, 0.0, 17.77], [1.62, 3.23, 17.77], [3.23, 2.6, 18.7], [3.23, 0.63, 18.7], [3.23, 0.0, 20.57], [3.23, 3.23, 20.57], [1.62, 2.6, 21.5], [1.62, 0.63, 21.5], [1.61, 5.16, 23.33], [1.54, 3.2, 23.38], [3.16, 2.56, 24.31], [-0.0, 0.58, 24.3], [0.03, 5.08, 26.08], [2.97, 3.16, 26.17], [1.34, 2.78, 27.35], [1.67, 0.59, 27.12], [1.9, 2.66, 43.82], [0.29, 1.23, 42.58], [1.91, 4.45, 42.52], [1.91, 1.86, 40.89], [0.29, 3.82, 40.65], [1.9, 0.18, 39.51], [0.29, 2.8, 38.35], [1.9, 1.22, 37.21], [0.29, 4.48, 36.94], [0.29, 1.88, 35.42], [1.9, 3.83, 35.15], [0.29, 0.19, 34.01], [1.91, 2.77, 32.87], [0.29, 1.2, 31.68], [1.89, 4.46, 31.49], [1.9, 1.86, 29.87], [0.33, 3.78, 29.74], [1.85, 5.26, 28.69]], "largest_force_eV_per_A": 0.035}, "notes_on_the_results": {"warnings": ["The Fermi level has reached r²SCAN's own conduction band, whose carriers hold it back, so the barriers are less sure. The edges are read just behind the relaxed atoms.", "A negative barrier's size isn't reliable, since the edges were corrected after the charge had settled, and the k-mesh misses the band's extremum. It means that there is little or no barrier, and that the other is about the gap."]}, "run_times": ["structure search with the learned potential PET-MAD and D3 (50 atoms): 116 s on 16 vCPUs (AMD EPYC).", "r²SCAN+rVV10 potentials and edges of a bulk crystal in our DFT code (4 atoms): 4 s on 16 vCPUs (AMD EPYC).", "HSE06 band edges of a bulk crystal in our DFT code (4 atoms): 13 s on 16 vCPUs (Intel Xeon).", "r²SCAN+rVV10 relaxation of a slab in our DFT code, 3 runs (18 to 50 atoms): 29 to 118 s each on 16 vCPUs (AMD EPYC, Intel Xeon).", "r²SCAN+rVV10 single point of a slab in our DFT code, 3 runs (18 to 50 atoms): 9 to 54 s each on 16 vCPUs (AMD EPYC)."]}